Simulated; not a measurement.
{"material": "F-43m InAs(110) on P-43m Cu₃VS₄(110)", "family": "junctions of semiconductors and insulators", "design": {"substrate": "Cu3VS4", "film": "InAs", "fit": 1}, "method": "One abrupt interface between two stoichiometric slabs in vacuum, at 0 K, with the film strained to the substrate. Indices are on the axes of each space group's standard setting. Each crystal was relaxed beforehand in r²SCAN+rVV10 in VASP. The learned potential PET-MAD ranked its faces and endings, and with D3 chose the arrangement, and but for magnetic metals and some other magnets set the film's thinning and inner displacements and each slab's far face, which DFT holds as they are. r²SCAN+rVV10 in our DFT code (PAW, 480 eV, dipole correction) relaxed up to 6 Å on each side of the interface, and the same atoms of each slab alone, for up to three pairs of endings. The values are those of the pair with the highest work of separation less the cost of its two cuts, which is the potential's less what the bare slabs gain in DFT. Band edges are those of the unstrained bulk crystals in HSE06, plus any spin–orbit shift from r²SCAN in VASP, lined up by the atoms' potentials in each slab's middle, and followed to the interface along any field there.", "check_against_measurements": {"summary": "The valence offsets were compared with published measurements on 103 pairs, whatever face was measured, and the conduction offsets on 40, many of them derived from measured gaps. They were 0.91 and 0.93 eV off (root mean square). Half of the valence offsets were within 0.38 eV, but 19 missed by over 1 eV, and the worst by 3.9 eV. Sorted afterwards, those with a face that is said to be made neutral by a partly filled plane, or with a warning of a field, did no better than predicting no change, and those with a gap of over 6 eV were about 1.2 eV off. The work and the dipole are unchecked. About a fifth of the library was added after this comparison: most of its magnets, ordered alloys and semimetals, every crystal of over 24 atoms, and those with Pr, Nd or a noble gas.", "properties": {"valence offset": {"bar": "missed, with a mean error in a change of 0.92 eV, against a bar of 0.35 and 1.76 for predicting no change", "least_change_taken_as_resolved": "0.95 eV"}, "conduction offset": {"bar": "missed, with a mean error in a change of 0.70 eV, against a bar of 0.35 and 1.42 for predicting no change", "least_change_taken_as_resolved": "0.95 eV"}}}, "known_limit": "Our DFT code often warns that a k-mesh, which is shifted off Γ, lacks the crystal's symmetry. For 107 bulk crystals with that warning, the HSE06 gaps were within 0.1 eV of VASP's. Its effect on the slabs is untested.", "warnings": ["Nothing tests how far the two crystals would react in time, or whether this interface could be grown. Other faces, endings or oxygen contents can give very different values."], "caution": "Some of these results are doubtful; see the notes after them.", "substrate": {"formula": "Cu3VS4", "space_group": "P-43m", "lattice_lengths_A": [5.342, 5.342, 5.342], "face": "(110)", "cells_in_the_ending": 1, "outer_planes_before_relaxing": "CuS, CuVS₂ at 1.9 Å (the cut goes through a plane of Cu₂S₂, and leaves it partly filled, with CuS)", "on_the_relaxed_bare_face": "each element's outermost atom lies at a depth of 0.0 Å for S, 0.3 Å for Cu and 1.7 Å for V", "hse06_gap_eV": 2.0, "r2scan_rvv10_gap_without_spin_orbit_coupling_eV": 1.19, "spin_orbit_coupling_included": true, "bare_ionisation_energy_eV": 6.38, "bare_electron_affinity_eV": 4.38}, "film": {"formula": "InAs", "space_group": "F-43m", "lattice_lengths_A": [6.088, 6.088, 6.088], "face": "(110)", "cells_in_the_ending": 1, "outer_planes_before_relaxing": "InAs, InAs at 2.2 Å", "on_the_relaxed_bare_face": "each element's outermost atom lies at a depth of 0.0 Å for As and 0.7 Å for In", "note": "The lattice lengths are the unstrained crystal's, and the bare levels the strained film's.", "hse06_gap_eV": 0.29, "r2scan_rvv10_gap_without_spin_orbit_coupling_eV": 0.12, "spin_orbit_coupling_included": true, "bare_ionisation_energy_eV": 5.15, "bare_electron_affinity_eV": 4.86}, "fit": "3 cells of InAs(110) on 2 of Cu₃VS₄(110), with [1-1-2] along [1-10], in 80.7 Å² and 162 atoms; the film is strained by +1.3% and +1.3% in the plane and −0.8% along its normal", "values": {"valence_offset_eV": 0.5, "conduction_offset_eV": -1.21, "work_of_separation_J_per_m2": 0.72, "shortest_distance_across_A": 2.29, "interface_dipole_eV": -0.72, "alignment": "straddling (type I), with the lower conduction edge in InAs and the higher valence edge in InAs"}, "standard_errors": {}, "definitions": {"valence_offset_eV": "The film's valence edge less the substrate's.", "conduction_offset_eV": "The film's conduction edge less the substrate's.", "work_of_separation_J_per_m2": "The energy to part the interface into two relaxed slabs, with the film still strained.", "shortest_distance_across_A": "The shortest distance between an atom of the substrate and one of the film.", "interface_dipole_eV": "How far joining raises the film's levels against the substrate's, from where a common vacuum level puts them."}, "search": ["the learned potential PET-MAD, with D3's dispersion, relaxed 32 placings, and has a work of separation of 0.72 J/m² for this one", "Cu₃VS₄ ends, before relaxing and in one cell of its face, in CuS, CuVS₂ at 1.9 Å (the cut goes through a plane of Cu₂S₂, and leaves it partly filled, with CuS)", "InAs ends, before relaxing and in one cell of its face, in InAs, InAs at 2.2 Å"], "other_endings": [], "bonding": "shortest distance across 2.29 Å (As–Cu, the film's atom first); contacts within 1.17 times their covalent radii and 0.7 Å of both atoms' shortest: As–Cu 2.5 per nm² at 2.29–2.30 Å, In–S 2.5 per nm² at 2.57–2.79 Å", "structure": {"cell_A": [[0.0, 7.555, 0.0], [-10.684, 0.0, 0.0], [0.0, 0.0, 60.48]], "symbols": "Cu S Cu V S S S Cu Cu S Cu V S S S Cu Cu S Cu V S S S Cu Cu S Cu V S S S Cu Cu S Cu V S S S Cu Cu S Cu V S S S Cu Cu S Cu V S S S Cu Cu S Cu V S S S Cu Cu S Cu V S S S Cu Cu S Cu V S S S Cu Cu S Cu V S S S Cu Cu S Cu V S S S Cu In As In As In As In As In As In As In As In As In As In As In As In As In As In As In As In As In As In As In As In As In As In As In As In As In As In As In As In As In As In As In As In As In As", "substrate_atoms": 96, "positions_from_the_learned_potential_A": [[-2.44, 1.99, 7.61], [-1.39, 0.12, 7.25], [-5.34, 0.02, 9.06], [-2.67, 7.54, 9.06], [-3.98, 1.86, 9.15], [-3.92, 5.79, 9.02], [-1.4, 7.52, 10.86], [-2.71, 5.66, 10.95], [-2.65, 1.87, 10.99], [-1.4, 3.78, 11.07], [-5.34, 3.78, 12.87], [-2.67, 3.78, 12.87], [-3.95, 5.58, 12.87], [-3.95, 1.98, 12.87], [-1.4, 3.78, 14.67], [-2.67, 1.89, 14.75], [-2.67, 5.67, 14.75], [-1.4, 0.0, 14.84], [-5.34, 0.0, 16.64], [-2.67, 0.0, 16.64], [-3.95, 1.8, 16.64], [-3.95, 5.75, 16.64], [-1.4, 0.0, 18.45], [-2.67, 5.67, 18.53], [-2.67, 1.89, 18.53], [-1.4, 3.78, 18.62], [-5.34, 3.78, 20.42], [-2.67, 3.78, 20.42], [-3.95, 5.58, 20.42], [-3.95, 1.98, 20.42], [-1.4, 3.78, 22.22], [-2.67, 1.89, 22.31], [-2.67, 5.67, 22.31], [-1.4, 0.0, 22.4], [-5.33, 0.07, 24.19], [-2.67, 0.04, 24.21], [-3.92, 1.86, 24.23], [-3.96, 5.8, 24.17], [-1.4, 0.01, 26.01], [-2.72, 5.69, 26.04], [-2.62, 1.97, 26.15], [-1.35, 3.88, 26.17], [-5.04, 3.52, 27.44], [-2.53, 4.0, 28.05], [-4.06, 5.52, 27.87], [-3.53, 2.01, 28.28], [-1.15, 4.78, 29.55], [-4.61, 3.21, 29.9], [-7.78, 1.99, 7.61], [-6.73, 0.12, 7.25], [-0.0, 0.02, 9.06], [-8.02, 7.54, 9.06], [-9.32, 1.86, 9.15], [-9.26, 5.79, 9.02], [-6.74, 7.52, 10.86], [-8.06, 5.66, 10.95], [-7.99, 1.87, 10.99], [-6.74, 3.78, 11.07], [0.0, 3.78, 12.87], [-8.01, 3.78, 12.87], [-9.29, 5.58, 12.87], [-9.29, 1.98, 12.87], [-6.74, 3.78, 14.67], [-8.01, 1.89, 14.75], [-8.01, 5.67, 14.75], [-6.74, 0.0, 14.84], [0.0, 0.0, 16.64], [-8.01, 0.0, 16.64], [-9.29, 1.8, 16.64], [-9.29, 5.75, 16.64], [-6.74, 0.0, 18.45], [-8.01, 5.67, 18.53], [-8.01, 1.89, 18.53], [-6.74, 3.78, 18.62], [0.0, 3.78, 20.42], [-8.01, 3.78, 20.42], [-9.29, 5.58, 20.42], [-9.29, 1.98, 20.42], [-6.74, 3.78, 22.22], [-8.01, 1.89, 22.31], [-8.01, 5.67, 22.31], [-6.74, 0.0, 22.4], [-0.0, 7.47, 24.21], [-8.01, 7.52, 24.2], [-9.32, 1.74, 24.16], [-9.25, 5.69, 24.23], [-6.73, 7.55, 25.99], [-7.86, 5.59, 26.08], [-8.13, 1.81, 26.06], [-6.74, 3.6, 26.09], [-10.54, 4.04, 27.88], [-7.92, 3.59, 27.97], [-8.87, 5.58, 28.11], [-9.41, 2.05, 27.89], [-6.85, 3.14, 29.89], [-7.6, 5.25, 29.93], [-1.16, 3.73, 52.5], [-0.12, 1.43, 53.23], [-0.91, 0.31, 50.95], [-3.57, 0.34, 50.84], [-0.93, 4.07, 48.7], [-0.03, 1.56, 48.76], [-0.91, 0.31, 46.6], [-3.57, 0.33, 46.6], [-0.91, 4.09, 44.47], [-0.01, 1.59, 44.47], [-0.91, 0.31, 42.33], [-0.01, 5.37, 42.33], [-0.91, 4.09, 40.2], [-0.01, 1.59, 40.2], [-0.91, 0.31, 38.07], [-3.57, 0.33, 38.07], [-0.88, 4.08, 35.92], [-0.04, 1.55, 35.9], [-0.77, 0.33, 33.64], [-3.46, 0.37, 33.87], [-1.01, 3.73, 31.9], [-0.06, 1.37, 31.31], [-8.29, 1.21, 52.5], [-7.24, 6.47, 53.23], [-8.04, 5.35, 50.95], [-0.01, 5.37, 50.84], [-8.05, 1.56, 48.7], [-7.15, 6.6, 48.76], [-8.04, 5.35, 46.6], [-0.01, 5.37, 46.6], [-8.04, 1.57, 44.47], [-7.13, 6.62, 44.47], [-8.04, 5.35, 42.33], [-7.13, 2.85, 42.33], [-8.04, 1.57, 40.2], [-7.13, 6.62, 40.2], [-8.04, 5.35, 38.07], [-0.01, 5.37, 38.07], [-8.08, 1.56, 35.97], [-7.13, 6.63, 35.93], [-8.05, 5.39, 33.76], [-0.01, 5.34, 33.74], [-8.18, 1.63, 31.79], [-7.14, 6.72, 31.62], [-4.72, 6.25, 52.5], [-3.68, 3.95, 53.23], [-4.48, 2.83, 50.95], [-7.13, 2.86, 50.84], [-4.49, 6.59, 48.7], [-3.59, 4.08, 48.76], [-4.47, 2.83, 46.6], [-7.13, 2.85, 46.6], [-4.47, 6.61, 44.47], [-3.57, 4.11, 44.47], [-4.47, 2.83, 42.33], [-3.57, 0.33, 42.33], [-4.47, 6.61, 40.2], [-3.57, 4.11, 40.2], [-4.47, 2.83, 38.07], [-7.13, 2.85, 38.07], [-4.46, 6.59, 35.97], [-3.55, 4.1, 35.97], [-4.57, 2.78, 33.93], [-7.18, 2.88, 33.86], [-4.64, 6.35, 32.21], [-3.64, 4.0, 31.84]], "relaxed_positions_A": [[-2.44, 1.99, 7.61], [-1.39, 0.12, 7.25], [-5.34, 0.02, 9.06], [-2.67, 7.54, 9.06], [-3.98, 1.86, 9.15], [-3.92, 5.79, 9.02], [-1.4, 7.52, 10.86], [-2.71, 5.66, 10.95], [-2.65, 1.87, 10.99], [-1.4, 3.78, 11.07], [-5.34, 3.78, 12.87], [-2.67, 3.78, 12.87], [-3.95, 5.58, 12.87], [-3.95, 1.98, 12.87], [-1.4, 3.78, 14.67], [-2.67, 1.89, 14.75], [-2.67, 5.67, 14.75], [-1.4, 0.0, 14.84], [-5.34, 0.0, 16.64], [-2.67, 0.0, 16.64], [-3.95, 1.8, 16.64], [-3.95, 5.75, 16.64], [-1.4, 0.0, 18.45], [-2.67, 5.67, 18.53], [-2.67, 1.89, 18.53], [-1.4, 3.78, 18.62], [-5.34, 3.78, 20.42], [-2.67, 3.78, 20.42], [-3.95, 5.58, 20.42], [-3.95, 1.98, 20.42], [-1.4, 3.78, 22.22], [-2.67, 1.89, 22.31], [-2.67, 5.67, 22.31], [-1.4, 0.0, 22.4], [-5.34, 0.07, 24.19], [-2.67, 0.04, 24.2], [-3.91, 1.86, 24.23], [-3.97, 5.8, 24.17], [-1.4, 0.02, 26.0], [-2.73, 5.7, 26.04], [-2.57, 1.98, 26.11], [-1.36, 3.9, 26.15], [-5.07, 3.63, 27.5], [-2.53, 4.02, 28.05], [-4.03, 5.58, 27.88], [-3.58, 2.06, 28.21], [-1.15, 4.76, 29.57], [-4.63, 3.14, 29.9], [-7.78, 1.99, 7.61], [-6.73, 0.12, 7.25], [0.0, 0.02, 9.06], [-8.02, 7.54, 9.06], [-9.32, 1.86, 9.15], [-9.26, 5.79, 9.02], [-6.74, 7.52, 10.86], [-8.06, 5.66, 10.95], [-7.99, 1.87, 10.99], [-6.74, 3.78, 11.07], [0.0, 3.78, 12.87], [-8.01, 3.78, 12.87], [-9.29, 5.58, 12.87], [-9.29, 1.98, 12.87], [-6.74, 3.78, 14.67], [-8.01, 1.89, 14.75], [-8.01, 5.67, 14.75], [-6.74, 0.0, 14.84], [0.0, 0.0, 16.64], [-8.01, 0.0, 16.64], [-9.29, 1.8, 16.64], [-9.29, 5.75, 16.64], [-6.74, 0.0, 18.45], [-8.01, 5.67, 18.53], [-8.01, 1.89, 18.53], [-6.74, 3.78, 18.62], [0.0, 3.78, 20.42], [-8.01, 3.78, 20.42], [-9.29, 5.58, 20.42], [-9.29, 1.98, 20.42], [-6.74, 3.78, 22.22], [-8.01, 1.89, 22.31], [-8.01, 5.67, 22.31], [-6.74, 0.0, 22.4], [-0.0, 7.48, 24.2], [-8.01, 7.52, 24.2], [-9.32, 1.74, 24.17], [-9.25, 5.7, 24.23], [-6.72, 7.54, 25.99], [-7.84, 5.58, 26.07], [-8.13, 1.8, 26.07], [-6.73, 3.59, 26.09], [-10.55, 4.02, 27.9], [-7.93, 3.58, 27.98], [-8.88, 5.57, 28.09], [-9.42, 2.04, 27.9], [-6.88, 3.19, 29.92], [-7.66, 5.27, 29.92], [-1.17, 3.72, 52.52], [-0.12, 1.43, 53.24], [-0.92, 0.31, 50.96], [-3.57, 0.33, 50.86], [-0.93, 4.07, 48.72], [-0.04, 1.56, 48.77], [-0.92, 0.31, 46.62], [-3.58, 0.32, 46.62], [-0.92, 4.09, 44.48], [-0.02, 1.58, 44.48], [-0.92, 0.31, 42.35], [-0.02, 5.36, 42.35], [-0.92, 4.09, 40.21], [-0.02, 1.58, 40.21], [-0.92, 0.31, 38.08], [-3.58, 0.32, 38.08], [-0.89, 4.08, 35.93], [-0.05, 1.55, 35.91], [-0.79, 0.33, 33.65], [-3.49, 0.37, 33.87], [-1.04, 3.71, 31.91], [-0.1, 1.34, 31.31], [-8.29, 1.21, 52.52], [-7.25, 6.46, 53.24], [-8.04, 5.35, 50.96], [-0.01, 5.37, 50.86], [-8.05, 1.55, 48.72], [-7.16, 6.59, 48.77], [-8.04, 5.35, 46.62], [-0.02, 5.36, 46.62], [-8.04, 1.57, 44.48], [-7.14, 6.62, 44.48], [-8.04, 5.35, 42.35], [-7.14, 2.84, 42.35], [-8.04, 1.57, 40.21], [-7.14, 6.62, 40.21], [-8.04, 5.35, 38.08], [-0.02, 5.36, 38.08], [-8.09, 1.56, 35.98], [-7.14, 6.63, 35.94], [-8.06, 5.41, 33.77], [-0.02, 5.33, 33.75], [-8.22, 1.62, 31.79], [-7.16, 6.73, 31.61], [-4.73, 6.24, 52.52], [-3.69, 3.94, 53.24], [-4.48, 2.83, 50.96], [-7.14, 2.85, 50.86], [-4.49, 6.59, 48.72], [-3.6, 4.08, 48.77], [-4.48, 2.83, 46.62], [-7.14, 2.84, 46.62], [-4.48, 6.6, 44.48], [-3.58, 4.1, 44.48], [-4.48, 2.83, 42.35], [-3.58, 0.32, 42.35], [-4.48, 6.6, 40.21], [-3.58, 4.1, 40.21], [-4.48, 2.83, 38.08], [-7.14, 2.84, 38.08], [-4.47, 6.59, 35.97], [-3.56, 4.1, 35.98], [-4.59, 2.79, 33.93], [-7.22, 2.89, 33.87], [-4.65, 6.35, 32.18], [-3.68, 3.98, 31.83]], "largest_force_eV_per_A": 0.009}, "notes_on_the_results": {"warnings": ["Cu₃VS₄'s bare levels, and so the dipole, are those of its partly filled plane, and may be far from a real surface's. So may the line-up, where the crystals hardly bond.", "r²SCAN all but closes InAs's gap, so its edges are less sure.", "The joined cell has rearranged, moving an atom of Cu in Cu₃VS₄ by 3.2 Å, and another search could end elsewhere.", "Alone, the slab of Cu₃VS₄ has rearranged, moving an atom of Cu by 3.6 Å. Its bare levels are that slab's, and the work is measured against it."]}, "run_times": ["structure search with the learned potential PET-MAD and D3 (162 atoms): 262 s on 16 vCPUs (AMD EPYC).", "r²SCAN+rVV10 potentials and edges of a bulk crystal in our DFT code, 2 runs (2 to 8 atoms): 4 to 8 s each on 16 vCPUs (AMD EPYC).", "HSE06 band edges of a bulk crystal in our DFT code, 2 runs (2 to 8 atoms): 6 to 13 s each on 16 vCPUs (AMD EPYC).", "r²SCAN+rVV10 relaxation of a slab in our DFT code, 3 runs (66 to 162 atoms): 73 to 595 s each on 16 vCPUs (AMD EPYC, Intel Xeon).", "r²SCAN+rVV10 single point of a slab in our DFT code, 3 runs (66 to 162 atoms): 75 to 306 s each on 16 vCPUs (Intel Xeon)."]}